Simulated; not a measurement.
{"series": "Reactions with SiCl(CH3)3 in the gas: exchange of ligands, by its Si–Cl, at a precursor's C2H5", "what_changes": "the precursor, which may be a fragment of one or the product of its earlier exchanges, and may never have been made", "about": "These values are gathered from the members' own records, and the series may have further members that aren't given here. A pair of members is compared in the methods that have both. The methods disagree on it if two put it in opposite orders, each by more than any stated margin, and it's otherwise too close to tell if one is within that margin. Signs are counted likewise. A percentage is null where the mean size is within the margin. Agreement between methods doesn't show that they're right.", "quantities": [{"quantity": "the reaction's enthalpy at 298 K, in kJ/mol", "methods_and_checks": ["Single points in def2-TZVPD in PySCF, on ωB97X-D3(BJ) structures (or in a few cases ωB97X-V's) that the learned potential OrbMol-v2 proposed, with harmonic thermal terms. Each is one reaction of free molecules in the gas, which was listed by rule, and the pair may react faster in another way. Against measurements on small molecules, ωB97M-V missed three of our five marks. Its reaction enthalpies are off by 7 kJ/mol on average (8%) in 27 cases with no transition metal, which passed, and by 20 (24%) in 14 with one, which missed. Its 16 rates of abstraction are off threefold on average, which passed. Its 12 other rates are off twentyfold, and their changes between like cases by 106%, which missed. The worst are its only two of transition metals: Ti(NMe2)4 with NH3 is ten million times too slow, for no known reason, and Fe(CO)4 with H2, which changes spin, 20,000 times too fast. Its 20 activation energies are off by 7 kJ/mol (42%), which missed. In that order CCSD(T), which lacks that Ti case, is off by 6%, 16%, elevenfold, eightfold and 21%. Four more cases have no calculated rate. Nearly all the rates are of silanes and germanes, and none is of Mo, W, Ru, Rh or Ir, nor of an exchange between centres, a silylation, an addition to an oxo or a transfer of O."], "members": [{"member": "Al(C2H5)3 + SiCl(CH3)3 → Al(C2H5)2Cl + Si(CH2CH3)(CH3)3", "ωB97M-V": -67.2, "PW6B95-D3(BJ)": -67.4, "PBE0-D3(BJ)": -67.1, "r²SCAN-D4": -68.0}, {"member": "Ga(C2H5)3 + SiCl(CH3)3 → Ga(C2H5)2Cl + Si(CH2CH3)(CH3)3", "ωB97M-V": -43.4, "PW6B95-D3(BJ)": -46.1, "PBE0-D3(BJ)": -45.0, "r²SCAN-D4": -44.8}], "agreement": {"margin": 4.0, "all methods": {"on_each_member's_sign": {"agree": 2, "disagree": 0}, "on_each_pair's_order": {"agree": 1, "disagree": 0}}, "PW6B95-D3(BJ) against ωB97M-V": {"on_each_member's_sign": {"agree": 2, "disagree": 0}, "on_each_pair's_order": {"agree": 1, "disagree": 0}, "mean_difference": -1.45, "mean_absolute_difference_as_percent_of_the_mean_size": 2.6, "mean_absolute_difference_in_changes_between_members_as_percent_of_their_mean_size": 10.5}, "PBE0-D3(BJ) against ωB97M-V": {"on_each_member's_sign": {"agree": 2, "disagree": 0}, "on_each_pair's_order": {"agree": 1, "disagree": 0}, "mean_difference": -0.75, "mean_absolute_difference_as_percent_of_the_mean_size": 1.5, "mean_absolute_difference_in_changes_between_members_as_percent_of_their_mean_size": 7.1}, "r²SCAN-D4 against ωB97M-V": {"on_each_member's_sign": {"agree": 2, "disagree": 0}, "on_each_pair's_order": {"agree": 1, "disagree": 0}, "mean_difference": -1.1, "mean_absolute_difference_as_percent_of_the_mean_size": 2.0, "mean_absolute_difference_in_changes_between_members_as_percent_of_their_mean_size": 2.5}}}, {"quantity": "the enthalpy of the fastest path's highest saddle over the free reactants at 298 K, in kJ/mol", "methods_and_checks": ["Single points in def2-TZVPD in PySCF, on ωB97X-D3(BJ) structures (or in a few cases ωB97X-V's) that the learned potential OrbMol-v2 proposed, with harmonic thermal terms. Each is one reaction of free molecules in the gas, which was listed by rule, and the pair may react faster in another way. Against measurements on small molecules, ωB97M-V missed three of our five marks. Its reaction enthalpies are off by 7 kJ/mol on average (8%) in 27 cases with no transition metal, which passed, and by 20 (24%) in 14 with one, which missed. Its 16 rates of abstraction are off threefold on average, which passed. Its 12 other rates are off twentyfold, and their changes between like cases by 106%, which missed. The worst are its only two of transition metals: Ti(NMe2)4 with NH3 is ten million times too slow, for no known reason, and Fe(CO)4 with H2, which changes spin, 20,000 times too fast. Its 20 activation energies are off by 7 kJ/mol (42%), which missed. In that order CCSD(T), which lacks that Ti case, is off by 6%, 16%, elevenfold, eightfold and 21%. Four more cases have no calculated rate. Nearly all the rates are of silanes and germanes, and none is of Mo, W, Ru, Rh or Ir, nor of an exchange between centres, a silylation, an addition to an oxo or a transfer of O."], "members": [{"member": "Al(C2H5)3 + SiCl(CH3)3 → Al(C2H5)2Cl + Si(CH2CH3)(CH3)3", "ωB97M-V": 77.8, "PW6B95-D3(BJ)": 68.9, "PBE0-D3(BJ)": 74.3, "r²SCAN-D4": 74.9}, {"member": "Ga(C2H5)3 + SiCl(CH3)3 → Ga(C2H5)2Cl + Si(CH2CH3)(CH3)3", "ωB97M-V": 106.0, "PW6B95-D3(BJ)": 100.2, "PBE0-D3(BJ)": 103.1, "r²SCAN-D4": 102.5}], "agreement": {"margin": 4.0, "all methods": {"on_each_member's_sign": {"agree": 2, "disagree": 0}, "on_each_pair's_order": {"agree": 1, "disagree": 0}}, "PW6B95-D3(BJ) against ωB97M-V": {"on_each_member's_sign": {"agree": 2, "disagree": 0}, "on_each_pair's_order": {"agree": 1, "disagree": 0}, "mean_difference": -7.35, "mean_absolute_difference_as_percent_of_the_mean_size": 8.0, "mean_absolute_difference_in_changes_between_members_as_percent_of_their_mean_size": 11.0}, "PBE0-D3(BJ) against ωB97M-V": {"on_each_member's_sign": {"agree": 2, "disagree": 0}, "on_each_pair's_order": {"agree": 1, "disagree": 0}, "mean_difference": -3.2, "mean_absolute_difference_as_percent_of_the_mean_size": 3.5, "mean_absolute_difference_in_changes_between_members_as_percent_of_their_mean_size": 2.1}, "r²SCAN-D4 against ωB97M-V": {"on_each_member's_sign": {"agree": 2, "disagree": 0}, "on_each_pair's_order": {"agree": 1, "disagree": 0}, "mean_difference": -3.2, "mean_absolute_difference_as_percent_of_the_mean_size": 3.5, "mean_absolute_difference_in_changes_between_members_as_percent_of_their_mean_size": 2.1}}}]}